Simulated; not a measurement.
{"material": "Fm-3m KCl(100) on P6₃mc CdSe(10-10)", "family": "junctions of semiconductors and insulators", "design": {"substrate": "CdSe", "film": "KCl", "fit": 1}, "method": "One abrupt interface between two stoichiometric slabs in vacuum, at 0 K, with the film strained to the substrate. Indices are on the axes of each space group's standard setting. Each crystal was relaxed beforehand in r²SCAN+rVV10 in VASP. The learned potential PET-MAD ranked its faces and endings, and with D3 chose the arrangement, and but for magnetic metals and some other magnets set the film's thinning and inner displacements and each slab's far face, which DFT holds as they are. r²SCAN+rVV10 in our DFT code (PAW, 480 eV, dipole correction) relaxed up to 6 Å on each side of the interface, and the same atoms of each slab alone, for up to three pairs of endings. The values are those of the pair with the highest work of separation less the cost of its two cuts, which is the potential's less what the bare slabs gain in DFT. Band edges are those of the unstrained bulk crystals in HSE06, plus any spin–orbit shift from r²SCAN in VASP, lined up by the atoms' potentials in each slab's middle, and followed to the interface along any field there.", "check_against_measurements": {"summary": "The valence offsets were compared with published measurements on 103 pairs, whatever face was measured, and the conduction offsets on 40, many of them derived from measured gaps. They were 0.91 and 0.93 eV off (root mean square). Half of the valence offsets were within 0.38 eV, but 19 missed by over 1 eV, and the worst by 3.9 eV. Sorted afterwards, those with a face that is said to be made neutral by a partly filled plane, or with a warning of a field, did no better than predicting no change, and those with a gap of over 6 eV were about 1.2 eV off. The work and the dipole are unchecked. About a fifth of the library was added after this comparison: most of its magnets, ordered alloys and semimetals, every crystal of over 24 atoms, and those with Pr, Nd or a noble gas.", "properties": {"valence offset": {"bar": "missed, with a mean error in a change of 0.92 eV, against a bar of 0.35 and 1.76 for predicting no change", "least_change_taken_as_resolved": "0.95 eV"}, "conduction offset": {"bar": "missed, with a mean error in a change of 0.70 eV, against a bar of 0.35 and 1.42 for predicting no change", "least_change_taken_as_resolved": "0.95 eV"}}}, "known_limit": "Our DFT code often warns that a k-mesh, which is shifted off Γ, lacks the crystal's symmetry. For 107 bulk crystals with that warning, the HSE06 gaps were within 0.1 eV of VASP's. Its effect on the slabs is untested.", "warnings": ["Nothing tests how far the two crystals would react in time, or whether this interface could be grown. Other faces, endings or oxygen contents can give very different values."], "substrate": {"formula": "CdSe", "space_group": "P6_3mc", "lattice_lengths_A": [4.328, 4.328, 7.049], "face": "(10-10)", "cells_in_the_ending": 1, "outer_planes_before_relaxing": "CdSe, CdSe at 1.2 Å", "on_the_relaxed_bare_face": "each element's outermost atom lies at a depth of 0.0 Å for Se and 0.8 Å for Cd", "hse06_gap_eV": 1.46, "r2scan_rvv10_gap_without_spin_orbit_coupling_eV": 1.08, "spin_orbit_coupling_included": true, "bare_ionisation_energy_eV": 6.23, "bare_electron_affinity_eV": 4.77}, "film": {"formula": "KCl", "space_group": "Fm-3m", "lattice_lengths_A": [6.24, 6.24, 6.24], "face": "(100)", "cells_in_the_ending": 1, "outer_planes_before_relaxing": "KCl, KCl at 3.1 Å", "on_the_relaxed_bare_face": "each element's outermost atom lies at a depth of 0.0 Å for Cl and 0.0 Å for K", "note": "The lattice lengths are the unstrained crystal's, and the bare levels the strained film's.", "hse06_gap_eV": 6.59, "r2scan_rvv10_gap_without_spin_orbit_coupling_eV": 5.81, "spin_orbit_coupling_included": false, "bare_ionisation_energy_eV": 7.07, "bare_electron_affinity_eV": 0.48}, "fit": "5 cells of KCl(100) on 3 of CdSe(10-10), with [011] along [1-210], in 91.5 Å² and 132 atoms; the film is strained by −1.9% and −4.2% in the plane and +0.8% along its normal", "values": {"valence_offset_eV": -2.07, "conduction_offset_eV": 3.07, "work_of_separation_J_per_m2": 0.25, "shortest_distance_across_A": 2.68, "interface_dipole_eV": -1.23, "alignment": "straddling (type I), with the lower conduction edge in CdSe and the higher valence edge in CdSe"}, "standard_errors": {}, "definitions": {"valence_offset_eV": "The film's valence edge less the substrate's.", "conduction_offset_eV": "The film's conduction edge less the substrate's.", "work_of_separation_J_per_m2": "The energy to part the interface into two relaxed slabs, with the film still strained.", "shortest_distance_across_A": "The shortest distance between an atom of the substrate and one of the film.", "interface_dipole_eV": "How far joining raises the film's levels against the substrate's, from where a common vacuum level puts them."}, "search": ["the learned potential PET-MAD, with D3's dispersion, relaxed 32 placings, and has a work of separation of 0.27 J/m² for this one", "CdSe ends, before relaxing and in one cell of its face, in CdSe, CdSe at 1.2 Å", "KCl ends, before relaxing and in one cell of its face, in KCl, KCl at 3.1 Å"], "other_endings": [], "bonding": "shortest distance across 2.68 Å (Cl–Cd, the film's atom first); contacts within 1.17 times their covalent radii and 0.7 Å of both atoms' shortest: Cl–Cd 2.2 per nm² at 2.68–2.71 Å, K–Se 4.4 per nm² at 3.55–3.58 Å", "structure": {"cell_A": [[4.328, 0.0, 0.0], [0.0, 21.146, 0.0], [0.0, 0.0, 53.76]], "symbols": "Cd Se Cd Se Cd Se Cd Se Cd Se Cd Se Cd Se Cd Se Cd Se Cd Se Cd Se Cd Se Cd Se Cd Se Cd Se Cd Se Cd Se Cd Se Cd Se Cd Se Cd Se Cd Se Cd Se Cd Se Cd Se Cd Se Cd Se Cd Se Cd Se Cd Se Cd Se Cd Se Cd Se Cd Se Cd Se Cd Se K Cl K Cl K Cl K Cl K Cl K Cl K Cl K Cl K Cl K Cl K Cl K Cl K Cl K Cl K Cl K Cl K Cl K Cl K Cl K Cl K Cl K Cl K Cl K Cl K Cl K Cl K Cl K Cl K Cl K Cl", "substrate_atoms": 72, "positions_from_the_learned_potential_A": [[2.17, 6.54, 8.2], [2.16, 4.15, 7.37], [0.0, 3.52, 8.71], [0.0, 0.8, 8.83], [0.0, 7.0, 11.35], [4.33, 4.35, 11.27], [2.16, 3.52, 12.54], [2.16, 0.87, 12.54], [2.16, 7.05, 15.04], [2.16, 4.39, 15.04], [0.0, 3.52, 16.29], [0.0, 0.87, 16.29], [4.33, 7.05, 18.79], [4.33, 4.39, 18.79], [2.16, 3.52, 20.04], [2.16, 0.87, 20.04], [2.16, 7.05, 22.54], [2.16, 4.39, 22.54], [0.0, 3.47, 23.75], [4.33, 0.84, 23.78], [0.0, 6.92, 26.17], [0.0, 4.28, 26.27], [2.17, 3.31, 27.39], [2.17, 0.74, 27.67], [2.17, 13.58, 8.2], [2.16, 11.2, 7.37], [0.0, 10.57, 8.71], [0.0, 7.85, 8.83], [0.0, 14.05, 11.35], [4.33, 11.4, 11.27], [2.16, 10.57, 12.54], [2.16, 7.92, 12.54], [2.16, 14.1, 15.04], [2.16, 11.44, 15.04], [0.0, 10.57, 16.29], [0.0, 7.92, 16.29], [4.33, 14.1, 18.79], [4.33, 11.44, 18.79], [2.16, 10.57, 20.04], [2.16, 7.92, 20.04], [2.16, 14.1, 22.54], [2.16, 11.44, 22.54], [0.0, 10.6, 23.78], [4.33, 7.94, 23.75], [0.01, 14.15, 26.21], [0.0, 11.4, 26.34], [2.17, 10.04, 26.85], [2.17, 7.6, 27.51], [2.17, 20.63, 8.2], [2.16, 18.25, 7.37], [0.0, 17.62, 8.71], [0.0, 14.9, 8.83], [0.0, 21.1, 11.35], [4.33, 18.45, 11.27], [2.16, 17.62, 12.54], [2.16, 14.97, 12.54], [2.16, 21.14, 15.04], [2.16, 18.49, 15.04], [0.0, 17.62, 16.29], [0.0, 14.97, 16.29], [4.33, 21.14, 18.79], [4.33, 18.49, 18.79], [2.16, 17.62, 20.04], [2.16, 14.97, 20.04], [2.16, 21.14, 22.54], [2.16, 18.49, 22.54], [0.0, 17.68, 23.85], [4.33, 15.0, 23.73], [0.01, 0.1, 26.31], [0.0, 18.5, 26.4], [2.17, 17.3, 27.33], [2.17, 14.73, 27.54], [2.16, 8.89, 46.37], [4.33, 11.0, 46.39], [0.01, 11.0, 43.25], [2.17, 8.89, 43.26], [2.16, 8.88, 40.11], [4.33, 11.0, 40.11], [4.33, 11.0, 36.97], [2.16, 8.88, 36.97], [2.16, 8.86, 33.86], [4.32, 10.99, 33.91], [4.31, 10.97, 30.8], [2.14, 8.88, 30.86], [2.16, 4.66, 46.37], [4.33, 6.77, 46.39], [0.01, 6.77, 43.25], [2.17, 4.66, 43.26], [2.16, 4.65, 40.11], [4.33, 6.77, 40.11], [4.33, 6.77, 36.97], [2.16, 4.65, 36.97], [2.16, 4.65, 33.82], [4.32, 6.71, 33.66], [4.31, 6.84, 30.18], [2.15, 4.43, 29.84], [2.16, 0.43, 46.37], [4.33, 2.54, 46.39], [0.01, 2.54, 43.25], [2.17, 0.43, 43.26], [2.16, 0.42, 40.11], [4.33, 2.54, 40.11], [4.33, 2.54, 36.97], [2.16, 0.42, 36.97], [2.15, 0.4, 34.0], [4.32, 2.58, 33.8], [4.32, 2.35, 30.61], [2.15, 0.38, 31.12], [2.16, 17.34, 46.37], [4.33, 19.46, 46.39], [0.01, 19.46, 43.25], [2.17, 17.35, 43.26], [2.16, 17.34, 40.11], [4.33, 19.46, 40.11], [4.33, 19.46, 36.97], [2.16, 17.34, 36.97], [2.15, 17.37, 33.7], [4.32, 19.43, 33.81], [4.32, 19.69, 30.21], [2.16, 17.52, 30.04], [2.16, 13.11, 46.37], [4.33, 15.23, 46.39], [0.01, 15.23, 43.25], [2.17, 13.12, 43.26], [2.16, 13.11, 40.11], [4.33, 15.23, 40.11], [4.33, 15.23, 36.97], [2.16, 13.11, 36.97], [2.16, 13.13, 33.84], [4.32, 15.27, 33.67], [4.31, 15.11, 30.32], [2.14, 13.04, 30.83]], "relaxed_positions_A": [[2.17, 6.54, 8.2], [2.16, 4.15, 7.37], [0.0, 3.52, 8.71], [0.0, 0.8, 8.83], [0.0, 7.0, 11.35], [4.33, 4.35, 11.27], [2.16, 3.52, 12.54], [2.16, 0.87, 12.54], [2.16, 7.05, 15.04], [2.16, 4.39, 15.04], [0.0, 3.52, 16.29], [0.0, 0.87, 16.29], [4.33, 7.05, 18.79], [4.33, 4.39, 18.79], [2.16, 3.52, 20.04], [2.16, 0.87, 20.04], [2.16, 7.05, 22.54], [2.16, 4.39, 22.54], [0.0, 3.47, 23.75], [4.33, 0.83, 23.77], [0.0, 6.93, 26.18], [0.0, 4.29, 26.26], [2.17, 3.31, 27.38], [2.17, 0.73, 27.66], [2.17, 13.58, 8.2], [2.16, 11.2, 7.37], [0.0, 10.57, 8.71], [0.0, 7.85, 8.83], [0.0, 14.05, 11.35], [4.33, 11.4, 11.27], [2.16, 10.57, 12.54], [2.16, 7.92, 12.54], [2.16, 14.1, 15.04], [2.16, 11.44, 15.04], [0.0, 10.57, 16.29], [0.0, 7.92, 16.29], [4.33, 14.1, 18.79], [4.33, 11.44, 18.79], [2.16, 10.57, 20.04], [2.16, 7.92, 20.04], [2.16, 14.1, 22.54], [2.16, 11.44, 22.54], [0.0, 10.59, 23.78], [4.33, 7.94, 23.74], [0.0, 14.16, 26.21], [0.0, 11.4, 26.33], [2.17, 10.05, 26.86], [2.17, 7.61, 27.52], [2.17, 20.63, 8.2], [2.16, 18.25, 7.37], [0.0, 17.62, 8.71], [0.0, 14.9, 8.83], [0.0, 21.1, 11.35], [4.33, 18.45, 11.27], [2.16, 17.62, 12.54], [2.16, 14.97, 12.54], [2.16, 21.14, 15.04], [2.16, 18.49, 15.04], [0.0, 17.62, 16.29], [0.0, 14.97, 16.29], [4.33, 21.14, 18.79], [4.33, 18.49, 18.79], [2.16, 17.62, 20.04], [2.16, 14.97, 20.04], [2.16, 21.14, 22.54], [2.16, 18.49, 22.54], [0.0, 17.68, 23.85], [4.33, 15.01, 23.73], [0.01, 0.1, 26.31], [0.0, 18.5, 26.39], [2.17, 17.3, 27.33], [2.17, 14.72, 27.55], [2.16, 8.88, 46.37], [4.32, 11.0, 46.39], [0.0, 11.0, 43.25], [2.16, 8.88, 43.26], [2.16, 8.88, 40.11], [4.32, 10.99, 40.11], [4.32, 10.99, 36.97], [2.16, 8.88, 36.97], [2.16, 8.85, 33.86], [4.32, 10.99, 33.91], [4.31, 10.98, 30.81], [2.15, 8.89, 30.86], [2.16, 4.65, 46.37], [4.32, 6.77, 46.39], [0.0, 6.77, 43.25], [2.16, 4.66, 43.26], [2.16, 4.65, 40.11], [4.32, 6.77, 40.11], [4.32, 6.77, 36.97], [2.16, 4.65, 36.97], [2.16, 4.65, 33.83], [4.32, 6.7, 33.65], [4.31, 6.82, 30.24], [2.15, 4.43, 29.82], [2.16, 0.42, 46.37], [4.32, 2.54, 46.39], [0.0, 2.54, 43.25], [2.16, 0.43, 43.26], [2.16, 0.42, 40.11], [4.32, 2.54, 40.11], [4.32, 2.54, 36.97], [2.16, 0.42, 36.97], [2.15, 0.39, 34.0], [4.32, 2.57, 33.79], [4.32, 2.36, 30.63], [2.15, 0.39, 31.12], [2.16, 17.34, 46.37], [4.32, 19.46, 46.39], [0.0, 19.46, 43.25], [2.16, 17.34, 43.26], [2.16, 17.34, 40.11], [4.32, 19.45, 40.11], [4.32, 19.45, 36.97], [2.16, 17.34, 36.97], [2.15, 17.37, 33.71], [4.32, 19.43, 33.79], [4.32, 19.69, 30.24], [2.15, 17.52, 30.03], [2.16, 13.11, 46.37], [4.32, 15.23, 46.39], [0.0, 15.23, 43.25], [2.16, 13.11, 43.26], [2.16, 13.11, 40.11], [4.32, 15.22, 40.11], [4.32, 15.22, 36.97], [2.16, 13.11, 36.97], [2.16, 13.13, 33.86], [4.32, 15.27, 33.66], [4.32, 15.13, 30.35], [2.15, 13.05, 30.84]], "largest_force_eV_per_A": 0.021}, "run_times": ["structure search with the learned potential PET-MAD and D3 (132 atoms): 149 s on 16 vCPUs (AMD EPYC).", "r²SCAN+rVV10 potentials and edges of a bulk crystal in our DFT code, 2 runs (2 to 4 atoms): 6 to 8 s each on 16 vCPUs (AMD EPYC).", "HSE06 band edges of a bulk crystal in our DFT code, 2 runs (2 to 4 atoms): 7 to 26 s each on 16 vCPUs (AMD EPYC, Intel Xeon).", "r²SCAN+rVV10 relaxation of a slab in our DFT code, 3 runs (60 to 132 atoms): 30 to 367 s each on 16 vCPUs (AMD EPYC).", "r²SCAN+rVV10 single point of a slab in our DFT code, 3 runs (60 to 132 atoms): 55 to 227 s each on 16 vCPUs (AMD EPYC)."]}